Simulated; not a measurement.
{"formula": "Fr2TcF6", "space_group": "P-3m1", "property": "magnetic ordering temperature, exchange couplings and magnons", "method": {"name": "r²SCAN fit to collinear orders' energies, with a classical Monte Carlo", "program": "The DFT code and UppASD 6.0.2", "known_error": "On insulators in our tests, it came within a quarter of the measured ordering temperature for 8 of 17, and was mostly too high."}, "notes": ["These values belong to the calculated collinear order, which may well not be the real one, and another order would have others.", "The couplings are from the energies of collinear orders, with the relaxed crystal held. 12 runs were made, in cells of up to 36 atoms. The k-meshes have 12 to 36 points.", "The model leaves out anisotropy, which can hold a collinear order against a small gain.", "The Curie–Weiss temperature is much rougher than an ordering temperature, and can have the wrong sign where couplings compete.", "A coupling's neighbours are the number of such pairs that an atom of its first site has, on average.", "With the same couplings, quantum spins S would have mean-field and Curie–Weiss temperatures (S + 1)/S times as large as these classical ones.", "The values leave out spin–orbit coupling.", "The remaining notes are on the crystal's structure and ground state.", "Nearly all the compounds of Fr from which the hull is built are copies of like elements' compounds, so a missing competing phase is likelier than usual.", "r²SCAN can choose the wrong magnetic order, or give one to a crystal that really has none."], "caution": "Some of these results are doubtful; see the notes after them.", "values": {"neel_temperature_K": null, "mean_field_temperature_K": null, "curie_weiss_temperature_K": -2.0, "model_keeps_the_order": false, "magnon_bandwidth_meV": null, "mean_spins_with_what_they_induce_μB": {"Tc": 3.0}, "chief_couplings": [{"pair": "Tc–Tc", "distance_Å": 5.08, "neighbours": 2, "spins": "opposed", "J_meV": -0.1}, {"pair": "Tc–Tc", "distance_Å": 6.4, "neighbours": 6, "spins": "67% opposed", "J_meV": -0.05}, {"pair": "Tc–Tc", "distance_Å": 8.17, "neighbours": 12, "spins": "33% opposed", "J_meV": 0.0}]}, "structure": {"cell": {"a": 6.397, "c": 5.082}, "sites": [["Fr", "2d", "1/3", "2/3", 0.2975], ["Tc", "1a", 0, 0, 0], ["F", "6i", 0.1464, 0.8536, 0.7877]], "relaxed_in": "r²SCAN", "starting_structure": "a guess, made by putting other elements into another crystal's structure, with its cell estimated from like compounds, by learned potentials and a fit to DFT's volumes"}, "ground_state": {"method": "r²SCAN", "program": "dft", "energy_above_hull_meV_per_atom": 0, "magnetic_order": "antiferromagnetic", "kind_of_order_is_decided_in_this_method": false}, "notes_on_the_results": {"notes": ["They are fitted to E = −Σ J e·e over pairs of unit vectors, so a positive J favours parallel spins. There are 3 couplings, out to 8.2 Å, which take in those of longer bonds. The fit misses the energies by 0.00 meV per spin, where those energies span 0.41 meV per spin.", "All of one atom's couplings add up to: Tc +0.31 meV. In such a sum each counts as positive where it favours this order. In the model, parallel spins lie 0.41 meV per spin above this order, with the structure held.", "Cooled in UppASD, the model ends in a spiral or canted state, 0.03 meV per spin below this order. That gain is 15.3% of the cooled state's energy. In that state the Tc–Tc pairs at 6.40 Å that are parallel in this order have a mean cosine of −0.50, and the Tc–Tc pairs at 6.40 Å that are opposed in this order have a mean cosine of −0.50.", "In a classical Monte Carlo (UppASD) the cooled state orders at 0.82 K, against 1.4 K in mean field. Since that state isn't the collinear order that was calculated, neither of its temperatures is given as a value.", "The remaining notes are on the crystal's structure and ground state.", "The magnetic order is undecided, since the lowest states are too close to rank with confidence.", "Without a U, the gap in r²SCAN of a compound with moments on an open d shell can be several times too narrow."]}, "run_times": {"this_property": ["r²SCAN single point, 6 runs (18 atoms, spin-polarised): from 17 s to 54 s (both of those: 24 k-points) on 4 vCPUs, summing to 3.8 min.", "r²SCAN single point, 6 runs (36 atoms, spin-polarised): from 43 s to 93 s (both of those: 18 k-points) on 16 vCPUs (Intel Xeon), summing to 6.1 min.", "UppASD, classical Heisenberg Monte Carlo temperature scan with the model's ground state (2 spins and 20 couplings per cell, supercells of some thousands of spins): 42 s on 16 vCPUs (AMD EPYC).", "Together these used 2.1 vCPU-hours."]}}